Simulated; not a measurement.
{"material": "Pnma TiSi(001) on Pnnm RuAs₂(001)", "family": "metals on semiconductors and insulators", "design": {"substrate": "RuAs2", "film": "TiSi", "fit": 1}, "method": "One abrupt interface between two stoichiometric slabs in vacuum, at 0 K, with the film strained to the substrate. Each crystal was relaxed beforehand in r²SCAN+rVV10 in VASP. The learned potential PET-MAD ranked its faces and endings, and with D3 chose the arrangement, and but for a ferromagnet set the film's thinning and inner displacements and each slab's far face, which DFT holds as they are. r²SCAN+rVV10 in our DFT code (PAW, 480 eV, dipole correction) relaxed up to 6 Å on each side of the interface, and the same atoms of each slab alone, for up to three pairs of endings. The values are those of the pair with the highest work of separation less what its two cuts cost in the potential. Band edges are those of the unstrained bulk crystals in HSE06, plus any spin–orbit shift from r²SCAN in VASP, lined up by the atoms' potentials in each slab's middle, and followed to the interface along any field there.", "check_against_measurements": {"summary": "The barriers were compared with published measurements on 249 pairs, whatever face was measured and with a pair's two barriers related by its measured gap, and were 0.45 eV off for electrons and 0.53 for holes (root mean square), with the largest misses on wide gaps. Their differences between two substrates under one metal beat predicting none, though for electrons only narrowly without the gaps of over 5 eV, but those between two metals on one substrate didn't: they were 0.44 eV off against 0.38, though 70% of those measured at 0.2 eV or more had the right sign. The works were compared with those of 62 pairs, mostly from liquid drops on ceramics or glass and then raised by 28% (the median by which the solid metals' calculated surface energies exceed their liquids' measured surface tensions), and were 0.76 J/m² too high on average, most of all on nitrides, SiC and diamond, and their differences were worse than predicting none (1.04 against 0.54 J/m²). The dipole is unchecked. Where two metals' barriers were calculated to differ by 0.65 eV or more, the measured difference was typically a third of that, so a ranking of metals is the calculation's, and may not hold in real contacts. The 25 electron barriers that were calculated at 0.6 eV or less, with 1.5 eV or more for holes, were 0.5 eV too low on average. About a fifth of the library was added after this comparison: most of its magnets, ordered alloys and semimetals, every crystal of over 24 atoms, and those with Pr, Nd or a noble gas. Eleven electron barriers with those metals, seven of them Cr's, were then 0.77 eV off, or 0.43 without Cr on BN, which was 2.2 eV too low. Three more were stopped unfinished.", "properties": {"electron barrier": {"bar": "missed, with an error in a change of substrate of 0.63 eV, against a bar of 0.40 and 1.31 for predicting no change", "least_change_taken_as_resolved": "0.65 eV"}, "hole barrier": {"bar": "missed, with an error in a change of substrate of 0.80 eV, against a bar of 0.40 and 1.71 for predicting no change", "least_change_taken_as_resolved": "0.8 eV"}}, "failed": {"a barrier's change between two metals on one substrate": "an error of 0.44 eV, against a bar of 0.40 and 0.38 for predicting no change", "work of separation": "an error in a change of 1.04 J/m², against a bar of 0.45 and 0.54 for predicting no change"}}, "known_limit": "Against measurements of liquid metals on crystals with a gap, this method's works of separation did worse than predicting no change. They are those of ideal, clean faces, and can be many times the measured ones, above all on diamond, SiC and nitrides.", "warnings": ["Nothing tests whether the two crystals would react, or whether this interface could be grown. Other faces, endings or oxygen contents can give very different values."], "caution": "Some of these results are doubtful; see the notes after them.", "substrate": {"formula": "RuAs2", "space_group": "Pnnm", "lattice_lengths_A": [5.427, 6.193, 2.992], "face": "(001)", "cells_in_the_ending": 1, "outer_planes_before_relaxing": "RuAs₂, RuAs₂ at 1.5 Å, RuAs₂ at 3.0 Å", "hse06_gap_eV": 1.0, "spin_orbit_coupling_included": true, "bare_ionisation_energy_eV": 5.24, "bare_electron_affinity_eV": 4.24}, "film": {"formula": "TiSi", "space_group": "Pnma", "lattice_lengths_A": [6.5, 3.627, 4.988], "face": "(001)", "cells_in_the_ending": 1, "outer_planes_before_relaxing": "TiSi, TiSi at 1.2 Å, TiSi at 2.5 Å", "bare_work_function_eV": 3.92}, "fit": "3 cells of TiSi(001) on 2 of RuAs₂(001), with [100] along [010], in 67.2 Å² and 150 atoms; the film is strained by −0.2% and −4.7% in the plane and +1.1% along its normal", "values": {"electron_barrier_eV": 0.43, "hole_barrier_eV": 0.57, "work_of_separation_J_per_m2": 2.81, "shortest_distance_across_A": 2.28, "interface_dipole_eV": -0.75}, "standard_errors": {}, "definitions": {"electron_barrier_eV": "The substrate's conduction edge less the Fermi level.", "hole_barrier_eV": "The Fermi level less the substrate's valence edge.", "work_of_separation_J_per_m2": "The energy to part the interface into two relaxed slabs, with the film still strained.", "shortest_distance_across_A": "The shortest distance between an atom of the substrate and one of the film.", "interface_dipole_eV": "How far joining raises the film's levels against the substrate's, from where a common vacuum level puts them."}, "search": ["the learned potential PET-MAD, with D3's dispersion, relaxed 32 placings, and has a work of separation of 2.94 J/m² for this one", "RuAs₂ ends, before relaxing and in one cell of its face, in RuAs₂, RuAs₂ at 1.5 Å, RuAs₂ at 3.0 Å", "TiSi ends, before relaxing and in one cell of its face, in TiSi, TiSi at 1.2 Å, TiSi at 2.5 Å"], "other_endings": [], "bonding": "shortest distance across 2.28 Å (Si–Ru, the film's atom first); contacts within 1.17 times their covalent radii and 0.7 Å of both atoms' shortest: Si–Ru 4.5 per nm² at 2.28–2.47 Å, Ti–As 11.9 per nm² at 2.37–3.02 Å, Si–As 3.0 per nm² at 2.50–2.59 Å, Ti–Ru 3.0 per nm² at 3.03–3.15 Å", "structure": {"cell_A": [[0.0, 6.193, 0.0], [-10.855, 0.0, 0.0], [0.0, 0.0, 48.0]], "symbols": "Ru As As Ru As As Ru As As Ru As As Ru As As Ru As As Ru As As Ru As As Ru As As Ru As As Ru As As Ru As As Ru As As Ru As As Ru As As Ru As As Ru As As Ru As As Ru As As Ru As As Ru As As Ru As As Ru As As Ru As As Ru As As Ru As As Ru As As Ru As As Ru As As Ru As As Ti Si Si Ti Ti Si Si Ti Ti Si Si Ti Ti Si Si Ti Ti Si Si Ti Ti Si Si Ti Ti Si Si Ti Ti Si Si Ti Ti Si Si Ti Ti Si Si Ti Ti Si Si Ti Ti Si Si Ti Ti Si Si Ti Ti Si Si Ti Ti Si Si Ti", "substrate_atoms": 90, "positions_from_the_learned_potential_A": [[-5.43, 6.19, 7.22], [-0.88, 3.95, 7.11], [-4.54, 2.24, 7.11], [-2.71, 3.1, 8.57], [-3.64, 5.37, 8.52], [-1.78, 0.83, 8.52], [-5.43, 0.0, 10.07], [-0.92, 3.93, 10.05], [-4.5, 2.26, 10.05], [-2.71, 3.1, 11.53], [-3.64, 5.37, 11.54], [-1.78, 0.83, 11.54], [-5.43, 0.0, 13.03], [-0.93, 3.92, 13.03], [-4.5, 2.27, 13.03], [-2.71, 3.1, 14.53], [-3.64, 5.37, 14.53], [-1.79, 0.83, 14.53], [-5.43, 0.0, 16.03], [-0.93, 3.92, 16.03], [-4.5, 2.27, 16.03], [-2.71, 3.1, 17.52], [-3.64, 5.37, 17.52], [-1.79, 0.83, 17.52], [-5.43, 0.0, 19.02], [-0.93, 3.92, 19.02], [-4.5, 2.27, 19.02], [-2.71, 3.1, 20.51], [-3.64, 5.37, 20.51], [-1.79, 0.83, 20.51], [-5.43, 0.0, 22.01], [-0.93, 3.92, 22.01], [-4.5, 2.27, 22.01], [-2.72, 3.1, 23.49], [-3.66, 5.37, 23.51], [-1.79, 0.83, 23.49], [-5.46, 6.19, 25.02], [-0.9, 3.93, 24.95], [-4.54, 2.27, 24.94], [-2.7, 3.09, 26.36], [-3.67, 5.34, 26.49], [-1.84, 0.82, 26.4], [-5.36, 6.19, 28.01], [-1.11, 4.1, 28.02], [-4.28, 2.22, 27.85], [-0.0, 6.19, 7.22], [-6.31, 3.95, 7.11], [-9.97, 2.24, 7.11], [-8.14, 3.1, 8.57], [-9.06, 5.37, 8.52], [-7.21, 0.83, 8.52], [-10.85, 0.0, 10.07], [-6.35, 3.93, 10.05], [-9.93, 2.26, 10.05], [-8.14, 3.1, 11.53], [-9.07, 5.37, 11.54], [-7.21, 0.83, 11.54], [0.0, 0.0, 13.03], [-6.35, 3.92, 13.03], [-9.93, 2.27, 13.03], [-8.14, 3.1, 14.53], [-9.07, 5.37, 14.53], [-7.22, 0.83, 14.53], [0.0, 0.0, 16.03], [-6.35, 3.92, 16.03], [-9.93, 2.27, 16.03], [-8.14, 3.1, 17.52], [-9.07, 5.37, 17.52], [-7.22, 0.83, 17.52], [0.0, 0.0, 19.02], [-6.35, 3.92, 19.02], [-9.93, 2.27, 19.02], [-8.14, 3.1, 20.51], [-9.07, 5.37, 20.51], [-7.22, 0.83, 20.51], [0.0, 0.0, 22.01], [-6.35, 3.92, 22.01], [-9.93, 2.27, 22.01], [-8.13, 3.1, 23.51], [-9.05, 5.37, 23.51], [-7.21, 0.83, 23.52], [-10.83, 6.19, 24.95], [-6.4, 3.93, 25.07], [-9.9, 2.27, 24.98], [-8.14, 3.12, 26.59], [-9.12, 5.42, 26.63], [-7.2, 0.84, 26.63], [-0.17, 0.05, 27.87], [-6.4, 3.89, 28.21], [-10.15, 2.35, 27.83], [-5.14, 5.33, 40.8], [-6.94, 3.66, 40.89], [-6.95, 0.68, 39.94], [-5.14, 2.42, 39.67], [-6.94, 4.53, 38.4], [-5.14, 0.1, 38.38], [-5.13, 3.18, 37.25], [-6.94, 1.43, 37.21], [-5.13, 5.5, 35.92], [-6.94, 3.74, 35.85], [-6.94, 0.65, 34.76], [-5.13, 2.38, 34.73], [-6.96, 4.54, 33.47], [-5.13, 0.08, 33.4], [-5.13, 3.21, 32.36], [-6.92, 1.44, 32.2], [-5.14, 5.52, 31.04], [-6.92, 3.9, 30.9], [-6.99, 0.42, 29.71], [-5.24, 2.23, 30.01], [-8.75, 5.33, 40.8], [-10.56, 3.66, 40.89], [-10.56, 0.68, 39.94], [-8.75, 2.42, 39.67], [-10.56, 4.53, 38.4], [-8.75, 0.1, 38.38], [-8.75, 3.18, 37.25], [-10.56, 1.43, 37.21], [-8.75, 5.5, 35.92], [-10.56, 3.74, 35.85], [-10.56, 0.65, 34.76], [-8.76, 2.4, 34.7], [-10.58, 4.51, 33.37], [-8.76, 0.09, 33.36], [-8.74, 3.2, 32.26], [-10.56, 1.45, 32.24], [-8.85, 5.5, 30.94], [-10.53, 3.6, 30.69], [-10.45, 0.91, 29.87], [-8.4, 2.48, 29.63], [-1.52, 5.33, 40.8], [-3.33, 3.66, 40.89], [-3.33, 0.68, 39.94], [-1.52, 2.42, 39.67], [-3.33, 4.53, 38.4], [-1.52, 0.1, 38.38], [-1.52, 3.18, 37.25], [-3.33, 1.43, 37.21], [-1.52, 5.5, 35.92], [-3.33, 3.74, 35.85], [-3.33, 0.65, 34.76], [-1.51, 2.4, 34.66], [-3.29, 4.53, 33.41], [-1.52, 0.07, 33.28], [-1.54, 3.18, 32.15], [-3.36, 1.38, 32.1], [-1.41, 5.46, 30.68], [-3.38, 3.8, 30.77], [-3.45, 0.32, 29.52], [-1.84, 2.25, 29.53]], "relaxed_positions_A": [[-5.43, 6.19, 7.22], [-0.88, 3.95, 7.11], [-4.54, 2.24, 7.11], [-2.71, 3.1, 8.57], [-3.64, 5.37, 8.52], [-1.78, 0.83, 8.52], [-5.43, 0.0, 10.07], [-0.92, 3.93, 10.05], [-4.5, 2.26, 10.05], [-2.71, 3.1, 11.53], [-3.64, 5.37, 11.54], [-1.78, 0.83, 11.54], [-5.43, 0.0, 13.03], [-0.93, 3.92, 13.03], [-4.5, 2.27, 13.03], [-2.71, 3.1, 14.53], [-3.64, 5.37, 14.53], [-1.79, 0.83, 14.53], [-5.43, 0.0, 16.03], [-0.93, 3.92, 16.03], [-4.5, 2.27, 16.03], [-2.71, 3.1, 17.52], [-3.64, 5.37, 17.52], [-1.79, 0.83, 17.52], [-5.43, 0.0, 19.02], [-0.93, 3.92, 19.02], [-4.5, 2.27, 19.02], [-2.71, 3.1, 20.51], [-3.64, 5.37, 20.51], [-1.79, 0.83, 20.51], [-5.43, 0.0, 22.01], [-0.93, 3.92, 22.01], [-4.5, 2.27, 22.01], [-2.73, 3.1, 23.48], [-3.66, 5.37, 23.52], [-1.79, 0.83, 23.48], [-5.48, 6.19, 25.03], [-0.89, 3.92, 24.96], [-4.54, 2.28, 24.95], [-2.69, 3.08, 26.36], [-3.67, 5.31, 26.5], [-1.84, 0.79, 26.35], [-5.37, 6.17, 28.03], [-1.16, 4.11, 28.06], [-4.22, 2.16, 27.88], [-0.0, 6.19, 7.22], [-6.31, 3.95, 7.11], [-9.97, 2.24, 7.11], [-8.14, 3.1, 8.57], [-9.06, 5.37, 8.52], [-7.21, 0.83, 8.52], [-10.85, 0.0, 10.07], [-6.35, 3.93, 10.05], [-9.93, 2.26, 10.05], [-8.14, 3.1, 11.53], [-9.07, 5.37, 11.54], [-7.21, 0.83, 11.54], [0.0, 0.0, 13.03], [-6.35, 3.92, 13.03], [-9.93, 2.27, 13.03], [-8.14, 3.1, 14.53], [-9.07, 5.37, 14.53], [-7.22, 0.83, 14.53], [0.0, 0.0, 16.03], [-6.35, 3.92, 16.03], [-9.93, 2.27, 16.03], [-8.14, 3.1, 17.52], [-9.07, 5.37, 17.52], [-7.22, 0.83, 17.52], [0.0, 0.0, 19.02], [-6.35, 3.92, 19.02], [-9.93, 2.27, 19.02], [-8.14, 3.1, 20.51], [-9.07, 5.37, 20.51], [-7.22, 0.83, 20.51], [0.0, 0.0, 22.01], [-6.35, 3.92, 22.01], [-9.93, 2.27, 22.01], [-8.13, 3.1, 23.51], [-9.05, 5.37, 23.51], [-7.22, 0.83, 23.52], [-10.82, 6.19, 24.95], [-6.4, 3.94, 25.06], [-9.9, 2.26, 24.97], [-8.15, 3.13, 26.59], [-9.13, 5.42, 26.61], [-7.2, 0.85, 26.63], [-0.19, 0.04, 27.86], [-6.46, 3.88, 28.23], [-10.15, 2.35, 27.86], [-5.1, 5.34, 40.9], [-6.91, 3.68, 40.99], [-6.91, 0.7, 40.04], [-5.1, 2.44, 39.77], [-6.91, 4.55, 38.5], [-5.1, 0.12, 38.48], [-5.1, 3.2, 37.35], [-6.91, 1.45, 37.31], [-5.1, 5.52, 36.02], [-6.91, 3.76, 35.95], [-6.91, 0.66, 34.86], [-5.1, 2.42, 34.81], [-6.92, 4.54, 33.55], [-5.1, 0.1, 33.48], [-5.09, 3.21, 32.41], [-6.89, 1.44, 32.26], [-5.09, 5.55, 31.11], [-6.89, 3.91, 30.95], [-6.95, 0.43, 29.76], [-5.22, 2.26, 30.02], [-8.72, 5.34, 40.9], [-10.53, 3.68, 40.99], [-10.53, 0.7, 40.04], [-8.72, 2.44, 39.77], [-10.53, 4.55, 38.5], [-8.72, 0.12, 38.48], [-8.72, 3.2, 37.35], [-10.53, 1.45, 37.31], [-8.72, 5.52, 36.02], [-10.53, 3.76, 35.95], [-10.53, 0.66, 34.86], [-8.73, 2.42, 34.78], [-10.54, 4.5, 33.46], [-8.72, 0.1, 33.44], [-8.7, 3.21, 32.31], [-10.52, 1.45, 32.28], [-8.81, 5.54, 31.03], [-10.49, 3.62, 30.75], [-10.39, 0.89, 29.87], [-8.39, 2.48, 29.66], [-1.49, 5.34, 40.9], [-3.29, 3.68, 40.99], [-3.3, 0.7, 40.04], [-1.49, 2.44, 39.77], [-3.29, 4.55, 38.5], [-1.48, 0.12, 38.48], [-1.48, 3.2, 37.35], [-3.29, 1.45, 37.31], [-1.48, 5.52, 36.02], [-3.29, 3.76, 35.95], [-3.29, 0.66, 34.86], [-1.48, 2.43, 34.74], [-3.27, 4.51, 33.5], [-1.49, 0.08, 33.34], [-1.51, 3.19, 32.21], [-3.33, 1.39, 32.16], [-1.36, 5.48, 30.71], [-3.34, 3.79, 30.82], [-3.44, 0.32, 29.53], [-1.78, 2.26, 29.57]], "largest_force_eV_per_A": 0.039}, "notes_on_the_results": {"warnings": ["Alone, the slab of RuAs₂ has states deep in its gap, as a face that isn't fully reconstructed does. Its bare levels, the dipole and the work may therefore be far from a real surface's."]}, "run_times": ["structure search with the learned potential PET-MAD and D3 (150 atoms): 306 s on 16 vCPUs (AMD EPYC).", "r²SCAN+rVV10 potentials and edges of a bulk crystal in our DFT code (6 atoms): 9 s on 16 vCPUs (AMD EPYC).", "HSE06 band edges of a bulk crystal in our DFT code (6 atoms): 8 s on 16 vCPUs (AMD EPYC).", "r²SCAN+rVV10 relaxation of a slab in our DFT code, 3 runs (60 to 150 atoms): 72 to 761 s each on 16 vCPUs (AMD EPYC, Intel Xeon).", "r²SCAN+rVV10 single point of a slab in our DFT code (150 atoms): 367 s on 60 vCPUs (AMD EPYC).", "r²SCAN+rVV10 single point of a slab in our DFT code, 2 runs (60 to 90 atoms): 37 to 129 s each on 16 vCPUs (AMD EPYC)."]}